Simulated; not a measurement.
{"subject": "Segregation of H to the Σ13 (31-40)[0001] symmetric tilt boundary of Ru (hcp)", "series": ["Guests at the Σ13 (31-40)[0001] symmetric tilt boundary of Ru (hcp), in which the guest changes", "H at the grain boundaries of Ru (hcp), in which the boundary changes", "H at the Σ13 (31-40)[0001] symmetric tilt boundary of hcp metals, in which the host changes"], "method": "Plane-wave PAW r²SCAN, at a cutoff of 510 eV, with no spin–orbit coupling, zero-point energy or entropy. The periodic cell has 144 sites and one guest for every 0.83 nm² of the boundary, 8.5 Å from its images. Its size is fixed, and its second boundary, whose atoms are held, is 12.0 Å away. The learned potential PET-MAD proposed forms at the boundary from 67 starts. r²SCAN relaxed 8 of those forms, mostly the likeliest to be lowest. The perfect crystal, in a cell of 96 sites, was searched likewise. The starts had the guest both on sites and in holes, and an atom that it replaces goes to the perfect crystal. A guest beside a vacancy wasn't tried, and a large one may lie lower there. Relaxations ran to 0.015 eV/Å, looser than the program's default, on 5 k-points with a Gaussian smearing of 0.25 eV. Each energy is a single point on 30 k-points, at a smearing of 0.15 eV, with a search for lower electronic states, extrapolated to no smearing. In those the program solves a few k-points and interpolates to the rest, which isn't its default, and the search's trials take a coarser mesh. The other cells' meshes are about as dense. The other methods are such single points on r²SCAN's lowest structures, scaled to their own volume of Ru: PBEsol (480 eV, lengths × 0.9954) and RPBE (480 eV, lengths × 1.0116). Neighbours are an element's atoms up to 1.25 times as far as its nearest. A segregation energy is a form's energy less that of the guest's lowest form in the perfect crystal, so a negative one means that the boundary binds it. Whether the guest would dissolve or precipitate isn't tested.", "known_errors": "In our tests on 14 cases in metals, twice the area moved the lowest segregation energy by 0.04 eV on average (6% of the mean size, and at most 0.20 eV), and the change in the work of separation by 0.05 eV on average (5% of the mean size, and at most 0.39 eV). Harder searches on other potentials found a form over 0.05 eV lower, in the bulk or at the boundary, in none of 40 random cases, and on the faces in 1 of 40.", "lab_check": "This sort missed its lab check, of segregation energies in metals. Differences between guests' enthalpies in one metal were off by 0.43 eV, or 139% of their measured size. The median of three of our higher-energy boundaries stood for a polycrystal. Ours is the lowest site's energy at 0 K, while a measurement is made hot, and averages over many sites.", "clean_boundary": {"method": "r²SCAN", "crystal": "hcp", "sigma": 13, "disorientation_deg": 27.8, "work_of_separation_J_m2": 5.06, "roomiest_hole_radius_A": 1.99, "roomiest_hole_radius_in_the_bulk_A": 1.89, "repeat_in_coincidence_cells": 1, "found_by": "A search of 13,219 trials on interatomic potentials, ranked by the learned PET-MAD, varied the grains' slide, the boundary's number of atoms and its repeat, at the crystal's composition. r²SCAN relaxed the lowest candidates, and this is the lowest of those that ended soundly, or the simplest that ties with it."}, "in_the_perfect_crystal": [{"form": "interstitial", "r²SCAN": {"nearest_site_of_the_clean_cell_A": 1.89, "guest_to_neighbours_A": {"Ru": [1.93, 1.93, 1.93, 1.93, 1.93, 1.93]}, "guest_Voronoi_volume_A3": 7.2, "largest_move_of_the_host_A": 0.04, "guest_Bader_charge_e": -0.23}}, {"form": "interstitial", "r²SCAN": {"nearest_site_of_the_clean_cell_A": 1.63, "guest_to_neighbours_A": {"Ru": [1.73, 1.73, 1.74, 1.74]}, "guest_Voronoi_volume_A3": 8.0, "largest_move_of_the_host_A": 0.1, "guest_Bader_charge_e": -0.28, "above_the_lowest_eV": 0.48}}], "at_the_boundary": [{"form": "interstitial, 0.6 Å from the plane", "such_places_per_nm2": 9.63, "r²SCAN": {"nearest_site_of_the_clean_cell_A": 1.83, "guest_to_neighbours_A": {"Ru": [1.89, 1.9, 1.9, 2.03, 2.09, 2.26]}, "guest_Voronoi_volume_A3": 8.4, "largest_move_of_the_host_A": 0.07, "guest_Bader_charge_e": -0.23, "segregation_energy_eV": -0.22}}, {"form": "interstitial, 0.7 Å from the plane", "such_places_per_nm2": 9.63, "r²SCAN": {"nearest_site_of_the_clean_cell_A": 1.76, "guest_to_neighbours_A": {"Ru": [1.83, 1.87, 1.87, 1.99, 2.26]}, "guest_Voronoi_volume_A3": 8.7, "largest_move_of_the_host_A": 0.07, "guest_Bader_charge_e": -0.24, "segregation_energy_eV": -0.19}}, {"form": "interstitial, 0.7 Å from the plane", "such_places_per_nm2": 9.63, "r²SCAN": {"nearest_site_of_the_clean_cell_A": 1.71, "guest_to_neighbours_A": {"Ru": [1.81, 1.89, 1.89, 1.91]}, "guest_Voronoi_volume_A3": 9.3, "largest_move_of_the_host_A": 0.1, "guest_Bader_charge_e": -0.23, "segregation_energy_eV": -0.16}}, {"form": "interstitial, 0.4 Å from the plane", "such_places_per_nm2": 4.81, "r²SCAN": {"nearest_site_of_the_clean_cell_A": 1.77, "guest_to_neighbours_A": {"Ru": [1.84, 1.9, 1.96, 2.13]}, "guest_Voronoi_volume_A3": 9.3, "largest_move_of_the_host_A": 0.06, "guest_Bader_charge_e": -0.2, "segregation_energy_eV": -0.15}}, {"form": "interstitial, 0.8 Å from the plane", "such_places_per_nm2": 9.63, "r²SCAN": {"nearest_site_of_the_clean_cell_A": 1.91, "guest_to_neighbours_A": {"Ru": [1.93, 1.96, 2.01, 2.02, 2.24]}, "guest_Voronoi_volume_A3": 9.4, "largest_move_of_the_host_A": 0.04, "guest_Bader_charge_e": -0.2, "segregation_energy_eV": -0.14}}, {"form": "interstitial, 2.4 Å from the plane", "such_places_per_nm2": 9.63, "r²SCAN": {"nearest_site_of_the_clean_cell_A": 1.62, "guest_to_neighbours_A": {"Ru": [1.84, 1.92, 1.95, 1.96, 2.0]}, "guest_Voronoi_volume_A3": 8.2, "largest_move_of_the_host_A": 0.25, "guest_Bader_charge_e": -0.23, "segregation_energy_eV": -0.03}}], "lowest_form": {"segregation_energy_eV": {"r²SCAN": -0.22, "PBEsol": -0.21, "RPBE": -0.2}, "agreement": "The methods agree on the sign. In r²SCAN, PBEsol and RPBE the boundary binds the guest. They span 0.02 eV, or 9% of the largest."}, "cohesion": {"method": "The cell is parted at the weakest cut that was found for the clean boundary (others may be as weak) by 13 Å of vacuum, with a dipole correction, and relaxed. The change in the work of separation is the guest's energy on the faces less that in its lowest form at the boundary (Rice and Wang's measure), so a positive one strengthens it and a negative one embrittles it. This is ideal brittle parting, with no plasticity, and it matters only as far as the guest gathers there. r²SCAN relaxed 5 of the potential's forms on the faces. Places that would also send a loosely bound Ru atom of the face to the perfect crystal aren't counted.", "lab_check": "This sort passed its lab check, of the sign of a guest's effect on cohesion in metals. Most of those measurements are loose, and the size of the change is unchecked.", "doubts": ["Some of these results are doubtful; see the notes after them."], "with_the_guest_in_its_lowest_form_on_or_just_under_either_face": {"form": "added, 0.8 Å beyond the outermost plane of a face", "r²SCAN": {"guest_to_neighbours_A": {"Ru": [1.79, 1.8]}, "largest_move_of_the_host_A": 0.04, "guest_Bader_charge_e": -0.27, "change_in_work_function_eV": 0.09, "segregation_energy_eV": -0.96}, "change_in_work_of_separation_eV_per_guest": {"r²SCAN": -0.74, "PBEsol": -0.69, "RPBE": -0.72}, "at_this_coverage": {"r²SCAN": {"J_m2": -0.14, "percent_of_the_clean_work": -2.8}}, "agreement": "The methods agree on the sign. In r²SCAN, PBEsol and RPBE it lowers the work of separation of the boundary. They span 0.05 eV, or 7% of the largest."}, "with_the_guest_left_where_that_cut_finds_it": {"form": "added, 0.8 Å beyond the outermost plane of a face", "r²SCAN": {"guest_to_neighbours_A": {"Ru": [1.79, 1.82]}, "largest_move_of_the_host_A": 0.05, "guest_Bader_charge_e": -0.29, "change_in_work_function_eV": 0.08, "segregation_energy_eV": -0.84}, "change_in_work_of_separation_eV_per_guest": {"r²SCAN": -0.62, "PBEsol": -0.56, "RPBE": -0.59}, "at_this_coverage": {"r²SCAN": {"J_m2": -0.12, "percent_of_the_clean_work": -2.4}}, "agreement": "The methods agree on the sign. In r²SCAN, PBEsol and RPBE it lowers the work of this parting, which isn't the easiest. They span 0.06 eV, or 10% of the largest."}, "notes_on_the_results": {"doubts": ["In r²SCAN and RPBE, on the faces, the cell without the guest is magnetic, which may be an artefact."]}}, "structure": {"about": "The lowest form at the boundary, relaxed in r²SCAN, in Å, from the guest outwards. The boundary is normal to z.", "cell": [[8.525, 0.0, 0.0], [4.262, 9.75, 0.0], [0.0, 0.0, 23.99]], "atoms": "H 0.00 0.00 0.00; Ru -1.25 -1.37 -0.37; Ru 0.93 -0.59 1.55; Ru 0.93 -0.21 -1.65; Ru -1.24 0.93 1.30; Ru 0.92 1.88 0.05; Ru -1.23 1.32 -1.35; Ru 0.92 -2.80 -1.21; Ru 0.92 2.10 2.44; Ru 3.06 -1.33 -0.38; Ru 0.92 -3.02 1.18; Ru -1.22 -0.57 -3.15; Ru 3.05 0.92 1.29; Ru -1.22 -0.94 3.11; Ru 3.05 1.31 -1.35; Ru 0.91 2.48 -2.43; Ru -3.36 -0.57 1.50; Ru -3.35 -0.20 -1.61; Ru -3.36 1.87 0.05; Ru -1.21 3.57 1.62; Ru -1.21 -3.98 -0.06; Ru -1.22 -3.17 -2.62; Ru 0.92 0.20 4.20; Ru 0.91 -2.04 -3.71; Ru 0.91 0.56 -4.25; Ru -1.22 1.71 3.86; Ru 0.92 4.30 -0.25; Ru 3.05 -0.57 -3.14; Ru 3.05 -0.94 3.11; Ru 0.92 -2.39 3.66; Ru -1.22 3.92 -1.88; Ru -3.36 -2.80 -1.21; Ru -1.21 -3.55 2.58; Ru -1.22 2.06 -3.92; Ru -3.34 -3.01 1.18; Ru 3.05 3.56 1.61; Ru 3.05 1.71 3.86; Ru 3.05 3.92 -1.88; Ru -3.35 0.20 4.20; Ru 3.05 2.06 -3.92; Ru -3.35 -2.04 -3.71; Ru -3.35 0.56 -4.25; Ru -3.35 -2.39 3.66; Ru 0.92 4.69 2.84; Ru 0.91 -4.68 -2.97; Ru 0.92 2.84 4.94; Ru -1.22 -0.19 5.70; Ru -1.22 -2.44 -5.21; Ru -1.22 0.17 -5.76; Ru -1.22 -2.81 5.15; Ru 0.91 3.19 -5.01; Ru 5.18 2.10 2.44; Ru 5.18 2.48 -2.43; Ru -1.22 4.31 4.36; Ru 3.05 -0.19 5.70; Ru -3.35 -4.68 -2.97; Ru 0.91 -1.31 -6.31; Ru 3.05 -2.44 -5.21; Ru 3.04 0.17 -5.76; Ru 0.92 -1.68 6.24; Ru -1.22 4.67 -4.47; Ru 5.18 4.30 -0.26; Ru -5.48 -3.97 -0.05; Ru 3.05 4.31 4.36; Ru -5.48 -3.18 -2.63; Ru 0.91 -3.95 -5.57; Ru 0.91 0.93 6.80; Ru -1.22 2.44 6.44; Ru -5.47 -3.55 2.58; Ru 0.91 -4.31 5.48; Ru 0.91 1.30 -6.86; Ru 3.05 4.67 -4.47; Ru -1.22 2.80 -6.52; Ru -3.35 -1.31 -6.31; Ru -3.35 -1.68 6.24; Ru 3.05 2.44 6.44; Ru 5.18 4.69 2.84; Ru -3.35 -3.95 -5.57; Ru -3.35 0.93 6.80; Ru 5.18 2.84 4.94; Ru 3.04 2.80 -6.52; Ru -3.35 -4.31 5.48; Ru -3.35 1.30 -6.85; Ru 5.18 3.19 -5.01; Ru -5.48 -2.81 5.15; Ru -1.22 -1.71 -7.81; Ru -1.22 -2.07 7.75; Ru -1.22 -4.35 -7.06; Ru 0.92 3.57 7.54; Ru -1.22 0.53 8.29; Ru -1.22 0.88 -8.34; Ru -1.22 -4.70 6.99; Ru 3.05 -1.71 -7.81; Ru 3.05 -2.07 7.75; Ru 0.91 3.93 -7.64; Ru 0.91 -3.22 -8.15; Ru 3.05 0.53 8.29; Ru 0.91 -3.57 8.08; Ru 3.05 0.88 -8.34; Ru 0.91 -0.94 8.87; Ru 0.91 -0.56 -8.90; Ru -3.35 -3.22 -8.15; Ru -3.35 -3.57 8.08; Ru -3.35 -0.94 8.87; Ru -3.35 -0.56 -8.90; Ru 0.91 1.66 9.38; Ru -1.22 3.17 9.04; Ru 0.91 2.05 -9.42; Ru 5.18 3.57 7.54; Ru -1.22 3.56 -9.17; Ru -5.48 -4.35 -7.06; Ru 5.18 3.93 -7.64; Ru 3.05 3.17 9.04; Ru -5.48 -4.70 6.99; Ru -3.35 1.66 9.38; Ru -3.35 2.05 -9.42; Ru -1.22 -3.60 -9.56; Ru 3.04 3.56 -9.17; Ru -1.22 -3.99 9.57; Ru -1.22 -1.31 10.40; Ru -1.22 -0.94 -10.51; Ru 3.05 -1.31 10.40; Ru -1.22 1.28 10.79; Ru 3.04 -0.94 -10.51; Ru -1.22 1.50 -10.82; Ru 0.91 -2.42 -10.71; Ru 0.91 4.32 10.13; Ru 0.91 -2.83 10.65; Ru 3.05 1.28 10.79; Ru 3.05 1.50 -10.82; Ru 0.91 4.68 -10.40; Ru -3.35 -2.42 -10.71; Ru -3.35 -2.83 10.65; Ru -5.48 -3.60 -9.56; Ru 0.91 -0.19 11.63; Ru -5.48 -3.99 9.57; Ru -3.35 -0.19 11.63; Ru 5.18 4.32 10.13; Ru 0.91 2.45 11.94; Ru -1.22 3.93 11.74; Ru -1.22 -3.37 -11.95; Ru 5.18 4.68 -10.40; Ru 3.05 3.93 11.74; Ru 5.18 2.45 11.94; Ru -5.48 -3.37 -11.95"}, "run_times": ["relaxations with the learned potential PET-MAD, which propose the guest's sites, 3 runs (96 to 144 atoms): 67 to 229 s each on 16 vCPUs (AMD EPYC, Intel Xeon).", "r²SCAN relaxation, 4 runs (96 to 97 atoms): 80 to 217 s each on 8 vCPUs (AMD EPYC).", "r²SCAN single point, with a search for lower electronic states, in the DFT code, 3 runs (96 to 97 atoms): 664 to 956 s each on 8 vCPUs (AMD EPYC).", "PBEsol stresses of the perfect crystal, for its lattice, in the DFT code (2 atoms): 13 s on 16 vCPUs (AMD EPYC).", "PBEsol single point, with a search for lower electronic states, in the DFT code, 2 runs (96 to 97 atoms): 562 to 578 s each on 8 vCPUs (AMD EPYC).", "RPBE stresses of the perfect crystal, for its lattice, in the DFT code (2 atoms): 13 s on 16 vCPUs (AMD EPYC).", "RPBE single point, with a search for lower electronic states, in the DFT code, 2 runs (96 to 97 atoms): 537 to 588 s each on 8 vCPUs (AMD EPYC, Intel Xeon).", "r²SCAN relaxation, 12 runs (143 to 145 atoms): 344 to 3,724 s each on 16 vCPUs (AMD EPYC, Intel Xeon).", "r²SCAN single point, with a search for lower electronic states, in the DFT code, 7 runs (144 to 145 atoms): 1,434 to 1,916 s each on 16 vCPUs (AMD EPYC).", "PBEsol single point, with a search for lower electronic states, in the DFT code, 4 runs (144 to 145 atoms): 27 to 49 s each on one H200.", "RPBE single point, with a search for lower electronic states, in the DFT code, 4 runs (144 to 145 atoms): 27 to 98 s each on one H200.", "r²SCAN relaxation, 4 runs (144 to 145 atoms): 30 to 86 s each on one H200.", "r²SCAN relaxation, in which at least one calculation stopped for want of memory: 1,543 s on 16 vCPUs (Intel Xeon).", "r²SCAN relaxation (145 atoms): 1,410 s on 32 vCPUs (Intel Xeon).", "r²SCAN relaxation (144 atoms): 51 s on one H100.", "r²SCAN single point, with a search for lower electronic states, in the DFT code, 3 runs (144 to 145 atoms): 166 to 222 s each on one H200.", "PBEsol single point, with a search for lower electronic states, in the DFT code (145 atoms): 1,188 s on 32 vCPUs (Intel Xeon).", "RPBE single point, with a search for lower electronic states, in the DFT code (145 atoms): 2,741 s on 32 vCPUs (AMD EPYC)."]}